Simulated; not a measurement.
{"subject": "Segregation of C to the Σ3 (112)[1-10] symmetric tilt boundary of Rh (fcc)", "series": ["Guests at the Σ3 (112)[1-10] symmetric tilt boundary of Rh (fcc), in which the guest changes", "C at the grain boundaries of Rh (fcc), in which the boundary changes", "C at the Σ3 (112)[1-10] symmetric tilt boundary of fcc metals, in which the host changes"], "method": "Plane-wave PAW r²SCAN, at a cutoff of 450 eV, with no spin–orbit coupling, zero-point energy or entropy. The periodic cell has 128 sites and one guest for every 0.71 nm² of the boundary, 8.5 Å from its images. Its size is fixed, and its second boundary, whose atoms are held, is 12.6 Å away. The learned potential PET-MAD proposed forms at the boundary from 53 starts. r²SCAN relaxed 8 of those forms, mostly the likeliest to be lowest. The perfect crystal, in a cell of 108 sites, was searched likewise. The starts had the guest both on sites and in holes, and an atom that it replaces goes to the perfect crystal. A guest beside a vacancy wasn't tried, and a large one may lie lower there. Relaxations ran to 0.015 eV/Å, looser than the program's default, on 5 k-points with a Gaussian smearing of 0.25 eV. Each energy is a single point on 33 k-points, at a smearing of 0.15 eV, with a search for lower electronic states, extrapolated to no smearing. In those the program solves a few k-points and interpolates to the rest, which isn't its default, and the search's trials take a coarser mesh. The other cells' meshes are about as dense. The other methods are such single points on r²SCAN's lowest structures, scaled to their own volume of Rh: PBEsol (390 eV, lengths × 0.9943) and RPBE (390 eV, lengths × 1.0142). Neighbours are an element's atoms up to 1.25 times as far as its nearest. A segregation energy is a form's energy less that of the guest's lowest form in the perfect crystal, so a negative one means that the boundary binds it. Whether the guest would dissolve or precipitate isn't tested.", "known_errors": "In our tests on 14 cases in metals, twice the area moved the lowest segregation energy by 0.04 eV on average (6% of the mean size, and at most 0.20 eV), and the change in the work of separation by 0.05 eV on average (5% of the mean size, and at most 0.39 eV). Harder searches on other potentials found a form over 0.05 eV lower, in the bulk or at the boundary, in none of 40 random cases, and on the faces in 1 of 40.", "lab_check": "This sort missed its lab check, of segregation energies in metals. Differences between guests' enthalpies in one metal were off by 0.43 eV, or 139% of their measured size. The median of three of our higher-energy boundaries stood for a polycrystal. Ours is the lowest site's energy at 0 K, while a measurement is made hot, and averages over many sites.", "clean_boundary": {"method": "r²SCAN", "crystal": "fcc", "sigma": 3, "disorientation_deg": 60.0, "energy_J_m2": 0.969, "excess_volume_A": 0.21, "work_of_separation_J_m2": 4.25, "roomiest_hole_radius_A": 2.03, "roomiest_hole_radius_in_the_bulk_A": 1.9, "repeat_in_coincidence_cells": 1, "found_by": "A search of 2,551 trials on interatomic potentials, ranked by the learned PET-MAD, varied the grains' slide, the boundary's number of atoms and its repeat, at the crystal's composition. r²SCAN relaxed the lowest candidates, and this is the lowest of those that ended soundly, or the simplest that ties with it."}, "in_the_perfect_crystal": [{"form": "interstitial", "r²SCAN": {"nearest_site_of_the_clean_cell_A": 1.9, "guest_to_neighbours_A": {"Rh": [2.0, 2.0, 2.0, 2.0, 2.0, 2.0]}, "guest_Voronoi_volume_A3": 8.0, "largest_move_of_the_host_A": 0.1, "guest_Bader_charge_e": -0.59}}, {"form": "off its site, with one Rh site left empty 1.9 Å away", "r²SCAN": {"site_without_the_guest": {"neighbours": "12 Rh at a mean 2.69 Å", "Voronoi_volume_A3": 13.7}, "guest_off_that_site_A": 1.86, "guest_to_neighbours_A": {"Rh": [1.96, 1.96, 1.96, 1.96, 2.0]}, "guest_Voronoi_volume_A3": 10.8, "largest_move_of_the_host_A": 0.08, "guest_Bader_charge_e": -0.52, "above_the_lowest_eV": 1.32}}], "at_the_boundary": [{"form": "interstitial, 0.4 Å from the plane", "such_places_per_nm2": 11.31, "r²SCAN": {"nearest_site_of_the_clean_cell_A": 1.97, "guest_to_neighbours_A": {"Rh": [2.0, 2.05, 2.05, 2.05, 2.06]}, "guest_Voronoi_volume_A3": 9.2, "largest_move_of_the_host_A": 0.09, "guest_Bader_charge_e": -0.56, "segregation_energy_eV": -0.46}}, {"form": "interstitial, 0.7 Å from the plane", "such_places_per_nm2": 11.31, "r²SCAN": {"nearest_site_of_the_clean_cell_A": 1.92, "guest_to_neighbours_A": {"Rh": [2.0, 2.0, 2.04, 2.04, 2.04]}, "guest_Voronoi_volume_A3": 9.2, "largest_move_of_the_host_A": 0.14, "guest_Bader_charge_e": -0.54, "segregation_energy_eV": -0.38}}, {"form": "interstitial, 2.8 Å from the plane", "such_places_per_nm2": 11.31, "r²SCAN": {"nearest_site_of_the_clean_cell_A": 1.83, "guest_to_neighbours_A": {"Rh": [1.98, 2.0, 2.0, 2.0, 2.03, 2.03]}, "guest_Voronoi_volume_A3": 8.1, "largest_move_of_the_host_A": 0.14, "guest_Bader_charge_e": -0.57, "segregation_energy_eV": -0.25}}, {"form": "interstitial, on the plane", "such_places_per_nm2": 11.31, "r²SCAN": {"nearest_site_of_the_clean_cell_A": 1.66, "guest_to_neighbours_A": {"Rh": [1.93, 1.95, 1.98, 2.04, 2.04]}, "guest_Voronoi_volume_A3": 10.0, "largest_move_of_the_host_A": 0.32, "guest_Bader_charge_e": -0.5, "segregation_energy_eV": -0.16}}, {"form": "interstitial, 4.4 Å from the plane", "such_places_per_nm2": 11.31, "r²SCAN": {"nearest_site_of_the_clean_cell_A": 1.88, "guest_to_neighbours_A": {"Rh": [1.99, 1.99, 1.99, 1.99, 2.01, 2.02]}, "guest_Voronoi_volume_A3": 8.0, "largest_move_of_the_host_A": 0.11, "guest_Bader_charge_e": -0.59, "segregation_energy_eV": -0.03}}, {"form": "interstitial, 3.5 Å from the plane", "such_places_per_nm2": 11.31, "r²SCAN": {"nearest_site_of_the_clean_cell_A": 1.89, "guest_to_neighbours_A": {"Rh": [1.99, 1.99, 1.99, 1.99, 2.02, 2.02]}, "guest_Voronoi_volume_A3": 8.0, "largest_move_of_the_host_A": 0.12, "guest_Bader_charge_e": -0.6, "segregation_energy_eV": 0.05}}], "lowest_form": {"segregation_energy_eV": {"r²SCAN": -0.46, "PBEsol": -0.55, "RPBE": -0.34}, "agreement": "The methods agree on the sign. In r²SCAN, PBEsol and RPBE the boundary binds the guest. They span 0.21 eV, or 38% of the largest."}, "cohesion": {"method": "The cell is parted at the weakest cut that was found for the clean boundary (others may be as weak) by 13 Å of vacuum, with a dipole correction, and relaxed. The change in the work of separation is the guest's energy on the faces less that in its lowest form at the boundary (Rice and Wang's measure), so a positive one strengthens it and a negative one embrittles it. This is ideal brittle parting, with no plasticity, and it matters only as far as the guest gathers there. r²SCAN relaxed 3 of the potential's forms on the faces.", "lab_check": "This sort passed its lab check, of the sign of a guest's effect on cohesion in metals. Most of those measurements are loose, and the size of the change is unchecked.", "with_the_guest_in_its_lowest_form_on_or_just_under_either_face": {"form": "added, 0.5 Å beneath the outermost plane of a face, though open to the vacuum", "r²SCAN": {"guest_to_neighbours_A": {"Rh": [1.95, 1.95, 1.99, 2.0, 2.08]}, "largest_move_of_the_host_A": 0.17, "guest_Bader_charge_e": -0.55, "change_in_work_function_eV": 0.04, "segregation_energy_eV": -1.16}, "change_in_work_of_separation_eV_per_guest": {"r²SCAN": -0.7, "PBEsol": -0.62, "RPBE": -0.67}, "at_this_coverage": {"r²SCAN": {"J_m2": -0.16, "percent_of_the_clean_work": -3.7}}, "agreement": "The methods agree on the sign. In r²SCAN, PBEsol and RPBE it lowers the work of separation of the boundary. They span 0.08 eV, or 11% of the largest."}, "with_the_guest_left_where_that_cut_finds_it": "the same form"}, "structure": {"about": "The lowest form at the boundary, relaxed in r²SCAN, in Å, from the guest outwards. The boundary is normal to z.", "cell": [[5.375, 6.583, 0.0], [-5.375, 6.583, 0.0], [0.0, 0.0, 25.238]], "atoms": "C 0.00 0.00 0.00; Rh 0.00 1.03 1.72; Rh -1.34 -0.04 -1.55; Rh 1.35 -0.04 -1.55; Rh -1.38 -1.20 0.92; Rh 1.38 -1.20 0.93; Rh 0.00 -2.33 -1.01; Rh -1.37 2.24 -0.15; Rh 1.37 2.24 -0.15; Rh 0.00 2.15 -2.46; Rh -2.70 1.00 1.73; Rh 2.71 1.00 1.73; Rh 0.00 -1.22 3.25; Rh -2.71 -2.29 -1.00; Rh 2.71 -2.29 -1.00; Rh 0.00 -0.07 -3.98; Rh -1.34 -2.26 -3.29; Rh 1.35 -2.26 -3.29; Rh -1.35 3.22 2.37; Rh 1.35 3.22 2.37; Rh -2.69 2.12 -2.46; Rh 2.69 2.12 -2.46; Rh -4.03 -1.14 0.91; Rh 4.03 -1.15 0.91; Rh -4.02 -0.05 -1.61; Rh 4.02 -0.05 -1.61; Rh -1.34 -3.39 2.38; Rh 1.34 -3.39 2.38; Rh -2.69 -1.20 3.21; Rh -1.34 1.00 4.02; Rh 1.35 1.00 4.02; Rh 2.69 -1.20 3.21; Rh 0.00 4.34 -1.00; Rh -1.34 -4.41 -0.16; Rh 1.34 -4.41 -0.16; Rh -2.68 -0.07 -3.98; Rh 2.69 -0.07 -3.98; Rh 0.00 -4.48 -2.46; Rh -1.34 2.11 -4.78; Rh 1.35 2.11 -4.78; Rh -1.34 4.33 -3.29; Rh 1.35 4.33 -3.29; Rh 0.00 3.19 4.72; Rh -4.03 1.00 4.03; Rh 4.03 1.00 4.03; Rh -1.35 -1.20 5.54; Rh 1.35 -1.20 5.54; Rh 0.00 -3.40 4.74; Rh 0.00 -5.60 1.71; Rh 0.00 -2.28 -5.59; Rh 0.00 5.38 3.20; Rh -2.68 3.19 4.73; Rh 2.69 3.19 4.73; Rh 0.00 0.99 6.33; Rh -1.34 -0.08 -6.30; Rh 1.35 -0.08 -6.30; Rh -2.68 -2.28 -5.59; Rh 2.69 -2.28 -5.59; Rh -1.34 -4.47 -4.78; Rh 1.35 -4.47 -4.78; Rh -4.03 -1.20 5.54; Rh -2.69 0.99 6.34; Rh 4.04 -1.20 5.54; Rh 2.69 0.99 6.34; Rh 0.00 4.30 -5.60; Rh 0.00 2.11 -7.10; Rh -4.03 -0.08 -6.31; Rh 4.04 -0.08 -6.31; Rh 0.00 6.51 -3.97; Rh -1.34 3.19 7.05; Rh 1.35 3.19 7.05; Rh -2.68 2.11 -7.10; Rh 2.69 2.11 -7.10; Rh -1.34 -3.39 7.05; Rh 1.35 -3.39 7.05; Rh 0.00 -1.20 7.85; Rh -1.34 -2.29 -7.91; Rh 1.35 -2.29 -7.91; Rh -2.69 -1.20 7.85; Rh 2.69 -1.20 7.85; Rh 0.00 -4.47 -7.10; Rh 0.00 -5.59 6.34; Rh 0.00 -0.10 -8.60; Rh -1.34 0.99 8.66; Rh 1.35 0.99 8.66; Rh -2.68 -0.10 -8.60; Rh 2.69 -0.10 -8.60; Rh -1.34 4.29 -7.92; Rh 1.35 4.29 -7.92; Rh 0.00 5.38 7.86; Rh -4.03 0.99 8.66; Rh 4.03 0.99 8.66; Rh -1.34 2.10 -9.43; Rh 1.35 2.10 -9.43; Rh 0.00 3.18 9.36; Rh 0.00 -3.40 9.36; Rh -2.68 3.18 9.36; Rh 2.69 3.18 9.36; Rh -1.34 -1.19 10.18; Rh 1.35 -1.19 10.18; Rh -1.34 -4.48 -9.43; Rh 1.35 -4.48 -9.43; Rh 0.00 -2.32 -10.27; Rh 0.00 6.48 -8.60; Rh -2.68 -2.32 -10.27; Rh 2.69 -2.32 -10.27; Rh -1.34 -0.09 -10.90; Rh 1.35 -0.09 -10.90; Rh -4.03 -1.19 10.18; Rh 4.03 -1.19 10.18; Rh 0.00 0.98 11.02; Rh 0.00 4.27 -10.27; Rh -2.68 0.98 11.02; Rh 2.69 0.98 11.02; Rh -4.03 -0.09 -10.90; Rh 4.03 -0.09 -10.90; Rh 0.00 2.03 -11.71; Rh -1.34 3.20 11.65; Rh 1.35 3.20 11.65; Rh -2.68 2.03 -11.71; Rh 2.69 2.03 -11.71; Rh -1.34 -3.38 11.65; Rh 1.35 -3.38 11.65; Rh 0.00 -5.61 11.02; Rh 0.00 -1.26 12.46; Rh 0.00 -4.55 -11.71; Rh -2.68 -1.26 12.46; Rh 2.69 -1.26 12.46; Rh 0.00 5.33 12.46"}, "run_times": ["relaxations with the learned potential PET-MAD, which propose the guest's sites, 3 runs (108 to 128 atoms): 63 to 208 s each on 16 vCPUs (AMD EPYC, Intel Xeon).", "r²SCAN relaxation, 13 runs (108 to 129 atoms): 100 to 685 s each on 8 vCPUs (AMD EPYC, Intel Xeon).", "r²SCAN single point, with a search for lower electronic states, in the DFT code, 5 runs (108 to 129 atoms): 33 to 185 s each on one H200.", "PBEsol stresses of the perfect crystal, for its lattice, in the DFT code (1 atoms): 6 s on 16 vCPUs (AMD EPYC).", "PBEsol single point, with a search for lower electronic states, in the DFT code (109 atoms): 24 s on one H100.", "PBEsol single point, with a search for lower electronic states, in the DFT code, 3 runs (108 to 129 atoms): 22 to 36 s each on one H200.", "RPBE stresses of the perfect crystal, for its lattice, in the DFT code (1 atoms): 5 s on 16 vCPUs (AMD EPYC).", "RPBE single point, with a search for lower electronic states, in the DFT code, 4 runs (108 to 129 atoms): 19 to 38 s each on one H200.", "r²SCAN single point, with a search for lower electronic states, in the DFT code, 7 runs (128 to 129 atoms): 744 to 1,195 s each on 16 vCPUs (AMD EPYC, Intel Xeon).", "PBEsol single point, with a search for lower electronic states, in the DFT code, 2 runs (128 to 129 atoms): 483 to 485 s each on 16 vCPUs (AMD EPYC).", "RPBE single point, with a search for lower electronic states, in the DFT code, 2 runs (128 to 129 atoms): 535 to 634 s each on 16 vCPUs (AMD EPYC).", "r²SCAN relaxation, 4 runs (128 to 129 atoms): 321 to 509 s each on 16 vCPUs (AMD EPYC).", "r²SCAN relaxation (128 atoms): 20 s on one H200."]}